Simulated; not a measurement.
{"property": "how strain changes a point defect's energies", "host": "SiGe ordered as zinc blende", "formula": "SiGe", "defect": "B on a site of Ge paired with an interstitial H", "symbol": "B_Ge–H_i", "method": "Plane-wave PAW DFT, in a supercell of 256 sites with one k-point away from Γ, Gaussian smearing of 0.01 eV and no symmetry, at 0 K and without vibrations, dispersion or spin–orbit coupling. Each charge starts from its own lowest site, structure and spin, which a search of many sites, rebonded shapes and random moves had found in r²SCAN and HSE06, without strain and with an older build. HSE06 relaxed the atoms to 0.005 eV/Å without strain, and to 0.01 at each strain of the series. DD-r²SCAN and r²SCAN each moved the atoms again, without strain. Each method has its own lattice and elastic constants, and its cutoff's middle is 510 eV in HSE06, 570 eV in DD-r²SCAN and 570 eV in r²SCAN. DD-r²SCAN is a dielectric-dependent global hybrid on r²SCAN, whose 7.7% of exact exchange is the inverse of r²SCAN's optical permittivity. G₀W₀ gives only the slope of the host's gap, on r²SCAN's orbitals and lattice and among 6×6×6 k-points. Each relaxed cell was searched for lower electronic states. A strained one starts from the unstrained structure and magnetic order, so another form may come lower under strain. Dipoles come from the stress less the perfect supercell's, averaged over the defect's own symmetry. Charged formation energies have Kumagai and Oba's correction, with r²SCAN's static permittivity and its slope in the strain. Their dipoles take the band edge's own slope, in place of the program's estimated offset.", "known_error": "Against measurements, and as a share of their mean size, HSE06 missed the volumes of 12 dopants in Si, Ge, GaAs and diamond by 20% on average, the pressure shifts of 16 levels in Si, Ge, GaAs and InP by 19%, and the traceless dipoles of 6 defects in Si and diamond by 26%, with every clear sign right. Most of those levels' shifts are largely the band's own. No other host was checked, and so no oxide or nitride.", "definitions": "Strain and stress are positive in tension. The conventional cell's a lies along x and its b in the plane of x and y, and tensors are listed as xx, yy, zz, yz, xz and xy. The elastic dipole is minus the formation energy's slope in the strain, with the atoms' chemical potentials fixed. The relaxation volume is that energy's slope in the pressure, where 1 Å³ is 6.24 meV/GPa. It's the crystal's change of volume at a fixed number of sites. An atom's listed neighbours are only its nearest, and may leave out bonds that are over about a tenth longer. A charged defect's values depend on where its electrons go, and have the Fermi level tied to the valence band's top unless they name the conduction band. Where a strain splits either edge, dipoles and slopes take its mean, while the series takes the highest valence state and the lowest conduction one. Under biaxial strain the crystal is a film on the named plane with a free face, and under uniaxial stress a bar along the named direction with free sides, both by linear elasticity. Slopes are for the printed orientation under each equivalent plane or direction. The series takes at each sign the one that lowers the energy most, as if the defect could turn. Each charge is oriented and turned by itself, so the difference of two charges' printed slopes needn't be a level's.", "notes": ["At the charge -2: In the search this pair lay above its separated parts at every Fermi level, so it isn't bound, and would last only while they can't move."], "host_crystal": {"space_group": "F-43m", "a_b_c_Å": {"HSE06": [5.551, 5.551, 5.551], "DD-r²SCAN": [5.538, 5.538, 5.538], "r²SCAN": [5.547, 5.547, 5.547]}, "volume_per_atom_Å3": {"HSE06": 21.38, "DD-r²SCAN": 21.24, "r²SCAN": 21.33}, "bulk_modulus_GPa": {"HSE06": 85, "DD-r²SCAN": 87, "r²SCAN": 84}, "elastic_constants_in_HSE06_GPa": {"C11": 150, "C12": 53, "C44": 76}, "band_gap_eV": {"HSE06": 1.1, "DD-r²SCAN": 1.08, "r²SCAN": 0.77}, "gap_under_pressure_meV_per_GPa": {"HSE06": -17.4, "DD-r²SCAN": -16.5, "r²SCAN": -17.6, "G₀W₀": -11.4}, "dipole_to_add_per_unit_charge_for_the_conduction_band_in_HSE06_eV": [-1.5, -1.5, -1.5, 0.0, 0.0, 0.0]}, "states": [{"charge": 0, "net_spin_μB": 0, "structure_in_HSE06": {"point_group_within_0.04_Å": "3m", "in_words": "One H lies between the sites, with 1 B at 1.34 Å and 1 Si at 1.62 Å. One B has 1 H at 1.34 Å and 3 Si at 2.08 Å, and lies 0.32 Å from a site of Ge, which in the perfect crystal has 4 neighbours at a mean 2.40 Å.", "nearest_atoms_Å": ["B 0.39 -0.39 -0.39", "H -0.39 0.39 0.39", "Si -1.32 1.33 1.32", "Si -1.00 -1.48 -1.48", "Si 1.48 -1.48 1.00", "Si 1.48 1.00 -1.48"]}, "Bader_charges_and_volumes_in_HSE06": "H -0.66 e and 7.7 Å³; B -1.10 e and 16.8 Å³; the perfect host's Ge -0.29 e and 23.2 Å³; the perfect host's Si +0.29 e and 19.5 Å³", "elastic_dipole_eV": {"HSE06": [-5.4, -5.4, -5.4, 2.1, -2.1, -2.1], "DD-r²SCAN": [-5.2, -5.2, -5.2, 2.1, -2.1, -2.1], "r²SCAN": [-5.2, -5.2, -5.2, 2.1, -2.1, -2.1]}, "relaxation_volume_Å3": {"HSE06": -10.1, "DD-r²SCAN": -9.7, "r²SCAN": -9.8}, "slopes_of_the_formation_energy": {"meV_per_%_of_biaxial_strain": {"(0 0 1), (0 1 0), (1 0 0)": {"HSE06": 70, "DD-r²SCAN": 68, "r²SCAN": 67}}, "meV_per_%_of_strain_under_uniaxial_stress": {"[1 1 0], [0 1 -1], [1 0 1]": {"HSE06": 55, "DD-r²SCAN": 54, "r²SCAN": 54}, "[1 -1 0], [1 0 -1], [0 1 1]": {"HSE06": 12, "DD-r²SCAN": 11, "r²SCAN": 11}}}}, {"charge": -2, "net_spin_μB": 0, "structure_in_HSE06": {"point_group_within_0.04_Å": "m", "in_words": "One H lies between the sites, with 1 Si at 1.62 Å. One B has 4 Si at 2.06 to 2.08 Å, and lies on a site of Ge, which in the perfect crystal has 4 neighbours at a mean 2.40 Å. One Si has 1 H at 1.62 Å, 1 B at 2.08 Å and 2 Ge at 2.42 Å, and lies 0.62 Å from a site of Si, which in the perfect crystal has 4 neighbours at a mean 2.40 Å. The host's other largest moves are Si by 0.32 Å, Si by 0.31 Å and Si by 0.31 Å.", "nearest_atoms_Å": ["Si 0.62 -0.15 0.62", "H -0.24 -1.22 -0.24", "B -0.37 1.38 -0.37", "Si -1.54 2.54 0.87", "Si 0.87 2.54 -1.54", "Si -1.53 0.09 -1.53", "Ge -0.35 -1.42 2.44", "Ge 2.44 -1.42 -0.35"]}, "Bader_charges_and_volumes_in_HSE06": "H -0.65 e and 6.7 Å³; B -1.42 e and 16.9 Å³; Si +1.12 e and 13.9 Å³", "elastic_dipole_eV": {"HSE06": [-10.1, -11.3, -10.1, -0.1, 0.3, -0.1], "DD-r²SCAN": [-10.0, -11.0, -10.0, -0.1, 0.1, -0.1], "r²SCAN": [-9.9, -10.9, -9.9, -0.2, 0.0, -0.2]}, "relaxation_volume_Å3": {"HSE06": -19.8, "DD-r²SCAN": -19.0, "r²SCAN": -19.4}, "relaxation_volume_with_the_Fermi_level_at_the_conduction_band_Å3": {"HSE06": -14.2, "DD-r²SCAN": -13.7, "r²SCAN": -13.8}, "slopes_of_the_formation_energy": {"meV_per_%_of_biaxial_strain": {"(0 0 1), (1 0 0)": {"HSE06": 143, "DD-r²SCAN": 139, "r²SCAN": 138}, "(0 1 0)": {"HSE06": 122, "DD-r²SCAN": 122, "r²SCAN": 122}}, "meV_per_%_of_strain_under_uniaxial_stress": {"[1 1 0], [0 1 1]": {"HSE06": 70, "DD-r²SCAN": 69, "r²SCAN": 68}, "[1 -1 0], [0 1 -1]": {"HSE06": 67, "DD-r²SCAN": 66, "r²SCAN": 65}, "[1 0 -1]": {"HSE06": 62, "DD-r²SCAN": 60, "r²SCAN": 59}, "[1 0 1]": {"HSE06": 56, "DD-r²SCAN": 58, "r²SCAN": 58}}}}], "levels": [{"transition": "(0/-2)", "above_the_valence_band_eV": {"HSE06": 0.96, "DD-r²SCAN": 0.93, "r²SCAN": 0.75}, "growth_of_its_distance_from_the_valence_band_meV_per_GPa": {"HSE06": -30, "DD-r²SCAN": -29, "r²SCAN": -30}, "growth_of_its_distance_from_the_conduction_band_meV_per_GPa": {"HSE06": 13, "DD-r²SCAN": 13, "r²SCAN": 12}}], "agreement_of_the_methods": "Each of the defect's volumes and slopes has 3 methods. Of the 14 that aren't close to zero, they agree on every sign, and their range is a median 3% of the largest size. They agree on the order of the charges' volumes.", "series_in_HSE06": {"hydrostatic_pressure": {"volume_change_%": [-1.5, 0.0, 1.5], "pressure_GPa": [1.32, 0.0, -1.23], "band_gap_eV": [1.074, 1.096, 1.118], "charge_0": {"change_in_formation_energy_meV": [-83, 0, 79], "mean_distance_from_H_to_its_1_nearest_B_Å": [1.336, 1.344, 1.353], "mean_distance_from_B_to_its_1_nearest_H_Å": [1.336, 1.344, 1.353]}, "charge_-2": {"change_in_formation_energy_meV": [-164, 0, 152], "mean_distance_from_H_to_its_1_nearest_Si_Å": [1.63, 1.623, 1.617], "mean_distance_from_B_to_its_4_nearest_Si_Å": [2.057, 2.069, 2.08]}, "(0/-2)_above_the_valence_band_eV": [0.92, 0.961, 0.997]}, "biaxial_strain_on_(0 0 1)_unless_another_is_named": {"strain_%": [-2.0, -1.0, 0.0, 1.0, 2.0], "stress_GPa": [-3.53, -1.71, 0.0, 1.6, 3.09], "volume_change_per_unit_strain": 1.29, "band_gap_eV": [0.855, 0.978, 1.096, 0.923, 0.756], "rise_of_the_valence_top_beyond_its_mean_slope_meV": [99, 47, 0, 88, 174], "what_spin–orbit_coupling_would_add_to_that_rise_meV": [1, 0, 0, -29, -41], "charge_0": {"change_in_formation_energy_meV": [-146, -71, 0, 68, 133], "mean_distance_from_H_to_its_1_nearest_B_Å": [1.329, 1.337, 1.344, 1.351, 1.358], "mean_distance_from_B_to_its_1_nearest_H_Å": [1.329, 1.337, 1.344, 1.351, 1.358]}, "charge_-2": {"plane": ["(0 0 1)", "(0 0 1)", null, "(0 1 0)", "(0 1 0)"], "change_in_formation_energy_meV": [-500, -242, 0, -59, -124], "mean_distance_from_H_to_its_1_nearest_Si_Å": [1.631, 1.626, 1.623, 1.612, 1.601], "mean_distance_from_B_to_its_4_nearest_Si_Å": [2.048, 2.059, 2.069, 2.078, 2.086]}, "(0/-2)_above_the_valence_band_eV": [0.784, 0.875, 0.961, 0.897, 0.832], "notes": ["At +2%, (0/-2) lies in the conduction band, so the charge -2 isn't stable in the gap there, though the supercell holds it."]}, "uniaxial_stress_along_[1 1 0]_unless_another_is_named": {"strain_%": [-1.0, 0.0, 1.0], "stress_GPa": [-1.62, 0.0, 1.55], "volume_change_per_unit_strain": 0.62, "band_gap_eV": [0.99, 1.096, 1.006], "rise_of_the_valence_top_beyond_its_mean_slope_meV": [71, 0, 42], "what_spin–orbit_coupling_would_add_to_that_rise_meV": [-25, 0, -8], "charge_0": {"direction": ["[1 1 0]", null, "[1 -1 0]"], "change_in_formation_energy_meV": [-55, 0, 11], "mean_distance_from_H_to_its_1_nearest_B_Å": [1.346, 1.344, 1.352], "mean_distance_from_B_to_its_1_nearest_H_Å": [1.346, 1.344, 1.352]}, "charge_-2": {"direction": ["[1 1 0]", null, "[1 0 1]"], "change_in_formation_energy_meV": [-216, 0, -32], "mean_distance_from_H_to_its_1_nearest_Si_Å": [1.624, 1.623, 1.612], "mean_distance_from_B_to_its_4_nearest_Si_Å": [2.064, 2.069, 2.073]}, "(0/-2)_above_the_valence_band_eV": [0.88, 0.961, 0.939]}}, "run_times": ["HSE06 relaxation and search for lower states of the perfect supercell, in the DFT code (256 atoms): 78 s on one H200.", "HSE06 relaxation and search for lower states, in the DFT code, 2 runs (257 atoms): 98 to 106 s each on one H100.", "HSE06 relaxations and searches for lower states under strain of the perfect supercell, in the DFT code, 3 runs (256 atoms): 139 to 271 s each on one H200.", "HSE06 relaxations and searches for lower states under strain of the perfect supercell, in the DFT code, 3 runs (256 atoms): 150 to 154 s each on one H100.", "HSE06 relaxations and searches for lower states under strain, in the DFT code (257 atoms): 627 s on one H100.", "HSE06 relaxations and searches for lower states under strain, in the DFT code (257 atoms): 903 s on one H200.", "DD-r²SCAN relaxation and search for lower states of the perfect supercell, in the DFT code (256 atoms): 102 s on one H200.", "DD-r²SCAN relaxation and search for lower states, in the DFT code (257 atoms): 108 s on one H100.", "DD-r²SCAN relaxation and search for lower states, in the DFT code (257 atoms): 136 s on one H200.", "r²SCAN relaxation and search for lower states of the perfect supercell, in the DFT code (256 atoms): 176 s on 32 vCPUs (AMD EPYC).", "r²SCAN relaxation and search for lower states, in the DFT code, 2 runs (257 atoms): 305 to 347 s each on 32 vCPUs (AMD EPYC)."]}